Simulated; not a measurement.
{"material": "R-3m Ba₂NF(10-14) on Fd-3m MgAl₂O₄(100)", "family": "junctions of semiconductors and insulators", "design": {"substrate": "MgAl2O4", "film": "Ba2NF", "fit": 1}, "method": "One abrupt interface between two stoichiometric slabs in vacuum, at 0 K, with the film strained to the substrate. Indices are on the axes of each space group's standard setting. Each crystal was relaxed beforehand in r²SCAN+rVV10 in VASP. The learned potential PET-MAD ranked its faces and endings, and with D3 chose the arrangement, and but for magnetic metals and some other magnets set the film's thinning and inner displacements and each slab's far face, which DFT holds as they are. r²SCAN+rVV10 in our DFT code (PAW, 480 eV, dipole correction) relaxed up to 6 Å on each side of the interface, and the same atoms of each slab alone, for up to three pairs of endings. The values are those of the pair with the highest work of separation less the cost of its two cuts, which is the potential's less what the bare slabs gain in DFT. A further search with PET-MAD and D3 then tried MgAl₂O₄(100) ending in a chessboard of its tetrahedral cations, which needs a doubled cell. Its best pair of endings was relaxed in the same way, with its next if that was within 0.5 J/m², unless the potential put them over 1.5 J/m² behind the first search's best. They're ranked against single points of the first search's leading pair on that build. In that ranking the cuts' costs are from the bare slabs' DFT energies, with the potential's allowance for one face of a slab having relaxed more than the other. Any lead of under 0.4 J/m² then counts as a tie. Band edges are those of the unstrained bulk crystals in HSE06, plus any spin–orbit shift, lined up by the atoms' potentials in each slab's middle, and followed to the interface along any field there. The spin–orbit shifts of Ba₂NF are from r²SCAN in VASP.", "check_against_measurements": {"summary": "The valence offsets were compared with published measurements on 103 pairs, whatever face was measured, and the conduction offsets on 40, many of them derived from measured gaps. They were 0.91 and 0.93 eV off (root mean square). Half of the valence offsets were within 0.38 eV, but 19 missed by over 1 eV, and the worst by 3.9 eV. Sorted afterwards, those with a face that is said to be made neutral by a partly filled plane, or with a warning of a field, did no better than predicting no change, and those with a gap of over 6 eV were about 1.2 eV off. The work and the dipole are unchecked. About a fifth of the library was added after this comparison: most of its magnets, ordered alloys and semimetals, every crystal of over 24 atoms, and those with Pr, Nd or a noble gas.", "properties": {"valence offset": {"bar": "missed, with a mean error in a change of 0.92 eV, against a bar of 0.35 and 1.76 for predicting no change", "least_change_taken_as_resolved": "0.95 eV"}, "conduction offset": {"bar": "missed, with a mean error in a change of 0.70 eV, against a bar of 0.35 and 1.42 for predicting no change", "least_change_taken_as_resolved": "0.95 eV"}}}, "known_limit": "Our DFT code often warns that a k-mesh, which is shifted off Γ, lacks the crystal's symmetry. For 107 bulk crystals with that warning, the HSE06 gaps were within 0.1 eV of VASP's. Its effect on the slabs is untested.", "warnings": ["Nothing tests how far the two crystals would react in time, or whether this interface could be grown. Other faces, endings or oxygen contents can give very different values."], "caution": "Some of these results are doubtful; see the notes after them.", "substrate": {"formula": "MgAl2O4", "space_group": "Fd-3m", "lattice_lengths_A": [8.062, 8.062, 8.062], "face": "(100)", "cells_in_the_ending": 2, "outer_planes_before_relaxing": "Mg, Al₄O₈ at 1.0 Å, Mg₂ at 2.0 Å, Al₄O₈ at 3.0 Å", "on_the_relaxed_bare_face": "each element's outermost atom lies at a depth of 0.0 Å for Mg, 0.2 Å for O and 0.5 Å for Al", "hse06_gap_eV": 7.27, "r2scan_rvv10_gap_without_spin_orbit_coupling_eV": 6.23, "spin_orbit_coupling_included": false, "bare_ionisation_energy_eV": null, "bare_electron_affinity_eV": null}, "film": {"formula": "Ba2NF", "space_group": "R-3m", "lattice_lengths_A": [3.977, 3.977, 19.709], "face": "(10-14)", "cells_in_the_ending": 1, "outer_planes_before_relaxing": "Ba₂NF, Ba₂NF at 2.9 Å", "on_the_relaxed_bare_face": "each element's outermost atom lies at a depth of 0.0 Å for Ba, 0.2 Å for F and 0.3 Å for N", "note": "The lattice lengths are the unstrained crystal's, and the bare levels the strained film's.", "hse06_gap_eV": 1.84, "r2scan_rvv10_gap_without_spin_orbit_coupling_eV": 1.1, "spin_orbit_coupling_included": true, "bare_ionisation_energy_eV": 2.9, "bare_electron_affinity_eV": 1.06}, "fit": "2 cells of Ba₂NF(10-14) on 2 of MgAl₂O₄(100), with [20-2-1] along [001], in 65.0 Å² and 190 atoms; the film is strained by +1.4% and +0.6% in the plane and −0.3% along its normal", "values": {"valence_offset_eV": 3.34, "conduction_offset_eV": -2.09, "work_of_separation_J_per_m2": null, "shortest_distance_across_A": 1.93, "interface_dipole_eV": null, "alignment": "straddling (type I), with the lower conduction edge in Ba₂NF and the higher valence edge in Ba₂NF"}, "standard_errors": {}, "definitions": {"valence_offset_eV": "The film's valence edge less the substrate's.", "conduction_offset_eV": "The film's conduction edge less the substrate's.", "work_of_separation_J_per_m2": "The energy to part the interface into two relaxed slabs, with the film still strained.", "shortest_distance_across_A": "The shortest distance between an atom of the substrate and one of the film.", "interface_dipole_eV": "How far joining raises the film's levels against the substrate's, from where a common vacuum level puts them."}, "search": ["MgAl₂O₄(100) is made neutral by a partly filled outer plane, and ends, before relaxing and in 2 cells of its face, in Mg, Al₄O₈ at 1.0 Å, Mg₂ at 2.0 Å, Al₄O₈ at 3.0 Å", "Ba₂NF ends, before relaxing and in one cell of its face, in Ba₂NF, Ba₂NF at 2.9 Å"], "other_endings": null, "bonding": "shortest distance across 1.93 Å (N–Al, the film's atom first); contacts within 1.17 times their covalent radii and 0.7 Å of both atoms' shortest: N–Al 1.5 per nm² at 1.93 Å, F–Al 1.5 per nm² at 1.94 Å, N–Mg 1.5 per nm² at 2.01 Å, Ba–O 16.9 per nm² at 2.72–3.24 Å, Ba–Al 3.1 per nm² at 3.00–3.01 Å, Ba–Mg 3.1 per nm² at 3.41–3.60 Å", "structure": {"cell_A": [[5.7, 5.7, 0.0], [-5.7, 5.7, 0.0], [0.0, 0.0, 53.76]], "symbols": "Mg O O O O Al Al Al Al O O O O Mg Mg O O O O Al Al Al Al O O O O Mg Mg O O O O Al Al Al Al O O O O Mg Mg O O O O Al Al Al Al O O O O Mg Mg O O O O Al Al Al Al O O O O Mg Mg O O O O Al Al Al Al O O O O Mg Mg O O O O Al Al Al Al O O O O Mg Mg O O O O Al Al Al Al O O O O Mg Mg O O O O Al Al Al Al O O O O Mg Ba N F Ba Ba N F Ba Ba N F Ba Ba N F Ba Ba N F Ba Ba N F Ba Ba N F Ba Ba N F Ba Ba N F Ba Ba N F Ba Ba N F Ba Ba N F Ba Ba N F Ba Ba N F Ba Ba N F Ba Ba N F Ba", "substrate_atoms": 126, "positions_from_the_learned_potential_A": [[1.0, 5.7, 7.45], [-2.88, 3.97, 7.69], [-2.88, 7.43, 7.69], [2.65, 4.17, 7.66], [2.64, 7.23, 7.66], [1.39, 2.8, 7.94], [-1.54, 2.79, 7.93], [1.39, 8.6, 7.94], [-1.54, 8.61, 7.93], [-0.05, 7.29, 7.85], [-0.05, 4.11, 7.85], [-0.08, 1.64, 7.92], [-0.08, 9.76, 7.92], [-2.87, 5.7, 8.59], [3.09, 5.7, 8.78], [-1.31, 2.84, 9.78], [1.22, 8.54, 9.79], [-1.31, 8.56, 9.78], [1.22, 2.86, 9.79], [-0.06, 4.27, 9.83], [0.01, 1.41, 9.81], [0.01, 9.99, 9.81], [-0.06, 7.13, 9.83], [-4.39, 5.7, 9.91], [-1.31, 5.7, 9.91], [1.27, 5.7, 9.79], [4.48, 5.7, 10.0], [2.81, 8.56, 10.86], [2.81, 2.84, 10.86], [0.01, 6.96, 11.72], [0.02, 10.13, 11.74], [0.02, 1.27, 11.74], [0.01, 4.44, 11.71], [4.3, 5.7, 11.86], [1.43, 5.7, 11.82], [-1.44, 5.7, 11.83], [-4.26, 5.7, 11.82], [-2.85, 4.43, 11.96], [2.85, 6.96, 11.94], [2.85, 4.44, 11.94], [-2.85, 6.97, 11.96], [-0.0, 8.55, 12.84], [-0.0, 2.85, 12.84], [1.58, 5.7, 13.74], [-1.58, 5.7, 13.74], [-4.12, 5.7, 13.74], [4.12, 5.7, 13.74], [2.85, 7.13, 13.85], [2.85, 4.28, 13.85], [-2.85, 7.13, 13.85], [-2.85, 4.28, 13.85], [-1.58, 8.55, 13.96], [1.58, 8.55, 13.96], [-1.58, 2.85, 13.96], [1.58, 2.85, 13.96], [0.0, 5.7, 14.86], [0.0, 0.0, 14.86], [-2.85, 4.12, 15.76], [-2.85, 7.28, 15.76], [2.85, 4.12, 15.76], [2.85, 7.28, 15.76], [1.43, 2.85, 15.86], [-1.43, 2.85, 15.86], [1.43, 8.55, 15.86], [-1.43, 8.55, 15.86], [-0.0, 7.28, 15.97], [-0.0, 4.12, 15.97], [0.0, 1.58, 15.97], [0.0, 9.82, 15.97], [-2.85, 5.7, 16.87], [2.85, 5.7, 16.87], [-1.27, 2.85, 17.77], [1.27, 8.55, 17.77], [-1.27, 8.55, 17.77], [1.27, 2.85, 17.77], [0.0, 4.28, 17.88], [-0.0, 1.43, 17.88], [0.0, 9.98, 17.88], [-0.0, 7.13, 17.88], [-4.43, 5.7, 17.99], [-1.27, 5.7, 17.99], [1.27, 5.7, 17.99], [4.43, 5.7, 17.99], [-2.85, 2.85, 18.89], [2.85, 2.85, 18.89], [0.01, 6.96, 19.79], [0.0, 10.14, 19.78], [-0.0, 1.27, 19.78], [0.0, 4.44, 19.79], [4.28, 5.7, 19.9], [1.45, 5.7, 19.87], [-1.44, 5.7, 19.89], [-4.29, 5.7, 19.89], [-2.88, 4.43, 20.01], [2.85, 6.97, 20.01], [2.85, 4.44, 20.0], [-2.87, 6.96, 20.0], [0.06, 8.56, 20.85], [0.06, 2.84, 20.86], [1.63, 5.7, 21.79], [-1.61, 5.71, 21.81], [-4.17, 5.7, 21.83], [4.14, 5.69, 21.82], [2.86, 7.11, 21.93], [2.82, 4.27, 21.93], [-2.92, 7.13, 21.91], [-2.9, 4.3, 21.91], [-1.57, 8.54, 21.88], [1.59, 8.54, 22.05], [-1.58, 2.87, 21.9], [1.6, 2.85, 22.02], [0.06, 5.7, 22.77], [5.67, 5.72, 23.05], [-2.8, 4.15, 23.86], [-2.72, 7.24, 23.88], [2.92, 4.04, 23.88], [2.93, 7.34, 23.86], [1.54, 2.77, 24.35], [-1.31, 2.86, 23.66], [1.47, 8.56, 23.99], [-1.31, 8.56, 23.63], [-0.04, 7.24, 24.05], [-0.17, 4.26, 24.11], [0.03, 1.69, 24.09], [0.01, 9.73, 24.1], [-1.71, 5.66, 24.68], [-0.99, 6.21, 46.31], [1.64, 5.96, 45.99], [-1.12, 3.19, 46.15], [4.46, 5.93, 46.11], [1.77, 6.11, 43.46], [4.54, 6.03, 43.45], [1.66, 3.15, 43.54], [-1.27, 3.06, 43.34], [1.7, 8.88, 40.65], [-1.23, 3.1, 40.57], [1.62, 5.95, 40.57], [1.53, 3.01, 40.49], [-1.17, 3.16, 37.84], [1.6, 3.07, 37.76], [4.45, 5.92, 37.76], [1.51, 5.84, 37.68], [-1.19, 5.99, 35.02], [1.57, 5.9, 34.94], [-1.28, 3.05, 34.94], [4.34, 5.82, 34.86], [1.64, 5.96, 32.21], [4.4, 5.88, 32.13], [1.55, 3.03, 32.13], [-1.38, 2.95, 32.05], [1.6, 8.77, 29.45], [-1.29, 2.98, 29.26], [1.45, 5.78, 29.32], [1.38, 2.86, 29.1], [-1.29, 3.01, 26.66], [-1.69, 5.75, 26.68], [1.59, 8.5, 25.93], [1.72, 5.63, 25.76], [1.87, 3.36, 46.31], [-1.21, 8.81, 45.99], [-3.97, 6.04, 46.15], [1.61, 8.78, 46.11], [-1.08, 8.96, 43.46], [1.69, 8.88, 43.45], [-1.19, 6.0, 43.54], [-4.12, 5.91, 43.34], [4.55, 6.03, 40.65], [-4.08, 5.95, 40.57], [-1.23, 8.8, 40.57], [-1.32, 5.86, 40.49], [-4.02, 6.01, 37.84], [-1.25, 5.92, 37.76], [1.6, 8.77, 37.76], [-1.34, 8.69, 37.68], [1.66, 3.14, 35.02], [-1.28, 8.75, 34.94], [-4.13, 5.9, 34.94], [1.49, 8.67, 34.86], [-1.21, 8.81, 32.21], [1.55, 8.73, 32.13], [-1.3, 5.88, 32.13], [-4.23, 5.8, 32.05], [4.41, 5.91, 29.44], [-4.3, 5.77, 29.34], [-1.31, 8.64, 29.24], [-1.46, 5.69, 29.19], [-4.39, 5.8, 26.43], [1.6, 2.88, 26.28], [4.16, 5.69, 26.8], [-1.49, 8.41, 26.61]], "relaxed_positions_A": [[1.0, 5.7, 7.45], [-2.88, 3.97, 7.69], [-2.88, 7.43, 7.69], [2.65, 4.17, 7.66], [2.64, 7.23, 7.66], [1.39, 2.8, 7.94], [-1.54, 2.79, 7.93], [1.39, 8.6, 7.94], [-1.54, 8.61, 7.93], [-0.05, 7.29, 7.85], [-0.05, 4.11, 7.85], [-0.08, 1.64, 7.92], [-0.08, 9.76, 7.92], [-2.87, 5.7, 8.59], [3.09, 5.7, 8.78], [-1.31, 2.84, 9.78], [1.22, 8.54, 9.79], [-1.31, 8.56, 9.78], [1.22, 2.86, 9.79], [-0.06, 4.27, 9.83], [0.01, 1.41, 9.81], [0.01, 9.99, 9.81], [-0.06, 7.13, 9.83], [-4.39, 5.7, 9.91], [-1.31, 5.7, 9.91], [1.27, 5.7, 9.79], [4.48, 5.7, 10.0], [2.81, 8.56, 10.86], [2.81, 2.84, 10.86], [0.01, 6.96, 11.72], [0.02, 10.13, 11.74], [0.02, 1.27, 11.74], [0.01, 4.44, 11.71], [4.3, 5.7, 11.86], [1.43, 5.7, 11.82], [-1.44, 5.7, 11.83], [-4.26, 5.7, 11.82], [-2.85, 4.43, 11.96], [2.85, 6.96, 11.94], [2.85, 4.44, 11.94], [-2.85, 6.97, 11.96], [0.0, 8.55, 12.84], [0.0, 2.85, 12.84], [1.58, 5.7, 13.74], [-1.58, 5.7, 13.74], [-4.12, 5.7, 13.74], [4.12, 5.7, 13.74], [2.85, 7.13, 13.85], [2.85, 4.28, 13.85], [-2.85, 7.13, 13.85], [-2.85, 4.28, 13.85], [-1.58, 8.55, 13.96], [1.58, 8.55, 13.96], [-1.58, 2.85, 13.96], [1.58, 2.85, 13.96], [0.0, 5.7, 14.86], [0.0, 0.0, 14.86], [-2.85, 4.12, 15.76], [-2.85, 7.28, 15.76], [2.85, 4.12, 15.76], [2.85, 7.28, 15.76], [1.43, 2.85, 15.86], [-1.43, 2.85, 15.86], [1.43, 8.55, 15.86], [-1.43, 8.55, 15.86], [0.0, 7.28, 15.97], [0.0, 4.12, 15.97], [0.0, 1.58, 15.97], [0.0, 9.82, 15.97], [-2.85, 5.7, 16.87], [2.85, 5.7, 16.87], [-1.27, 2.85, 17.77], [1.27, 8.55, 17.77], [-1.27, 8.55, 17.77], [1.27, 2.85, 17.77], [0.0, 4.28, 17.88], [0.0, 1.43, 17.88], [0.0, 9.98, 17.88], [0.0, 7.13, 17.88], [-4.43, 5.7, 17.99], [-1.27, 5.7, 17.99], [1.27, 5.7, 17.99], [4.43, 5.7, 17.99], [-2.85, 2.85, 18.89], [2.85, 2.85, 18.89], [0.0, 6.96, 19.79], [0.0, 10.13, 19.78], [-0.0, 1.27, 19.78], [0.0, 4.44, 19.8], [4.28, 5.7, 19.91], [1.44, 5.7, 19.88], [-1.44, 5.7, 19.9], [-4.29, 5.7, 19.9], [-2.88, 4.43, 20.02], [2.85, 6.97, 20.01], [2.85, 4.44, 20.0], [-2.87, 6.96, 20.01], [0.06, 8.56, 20.86], [0.06, 2.84, 20.88], [1.62, 5.7, 21.8], [-1.6, 5.71, 21.82], [-4.17, 5.7, 21.84], [4.14, 5.7, 21.83], [2.86, 7.11, 21.94], [2.83, 4.26, 21.95], [-2.92, 7.13, 21.93], [-2.9, 4.3, 21.92], [-1.57, 8.54, 21.9], [1.59, 8.55, 22.06], [-1.58, 2.87, 21.91], [1.6, 2.85, 22.03], [0.06, 5.7, 22.8], [5.66, 5.72, 23.07], [-2.8, 4.15, 23.87], [-2.71, 7.24, 23.89], [2.93, 4.04, 23.88], [2.93, 7.34, 23.86], [1.55, 2.77, 24.36], [-1.31, 2.86, 23.67], [1.47, 8.57, 24.01], [-1.31, 8.57, 23.65], [-0.03, 7.25, 24.06], [-0.17, 4.26, 24.11], [0.03, 1.7, 24.11], [0.02, 9.74, 24.11], [-1.7, 5.66, 24.7], [-1.03, 6.16, 46.31], [1.59, 5.91, 45.99], [-1.17, 3.14, 46.15], [4.41, 5.88, 46.11], [1.72, 6.05, 43.46], [4.49, 5.97, 43.45], [1.61, 3.1, 43.54], [-1.32, 3.01, 43.34], [1.65, 8.83, 40.65], [-1.28, 3.04, 40.57], [1.57, 5.89, 40.57], [1.49, 2.96, 40.49], [-1.22, 3.1, 37.84], [1.55, 3.02, 37.76], [4.4, 5.87, 37.76], [1.46, 5.79, 37.67], [-1.24, 5.93, 35.02], [1.53, 5.85, 34.94], [-1.32, 3.0, 34.94], [4.29, 5.77, 34.86], [1.59, 5.91, 32.21], [4.35, 5.83, 32.13], [1.5, 2.98, 32.13], [-1.43, 2.89, 32.04], [1.57, 8.75, 29.43], [-1.28, 2.95, 29.31], [1.44, 5.77, 29.37], [1.38, 2.82, 29.15], [-1.24, 3.01, 26.68], [-1.71, 5.75, 26.71], [1.6, 8.5, 25.94], [1.76, 5.64, 25.75], [1.82, 3.31, 46.31], [-1.26, 8.76, 45.99], [-4.02, 5.99, 46.15], [1.56, 8.73, 46.11], [-1.13, 8.9, 43.46], [1.64, 8.83, 43.45], [-1.24, 5.95, 43.54], [-4.17, 5.86, 43.34], [4.5, 5.98, 40.65], [-4.13, 5.89, 40.57], [-1.28, 8.74, 40.57], [-1.36, 5.81, 40.49], [-4.07, 5.96, 37.84], [-1.3, 5.87, 37.76], [1.55, 8.72, 37.76], [-1.39, 8.64, 37.67], [1.61, 3.08, 35.02], [-1.32, 8.7, 34.94], [-4.17, 5.85, 34.94], [1.44, 8.62, 34.86], [-1.26, 8.76, 32.21], [1.5, 8.68, 32.13], [-1.35, 5.83, 32.13], [-4.28, 5.74, 32.04], [4.36, 5.87, 29.45], [-4.34, 5.75, 29.35], [-1.34, 8.61, 29.29], [-1.45, 5.68, 29.23], [-4.41, 5.77, 26.41], [1.62, 2.88, 26.29], [4.17, 5.69, 26.82], [-1.5, 8.39, 26.64]], "largest_force_eV_per_A": 0.028}, "notes_on_the_results": {"warnings": ["MgAl₂O₄'s bare levels, and so the dipole, are those of its partly filled plane, and may be far from a real surface's. So may the line-up, where the crystals hardly bond.", "The comparison with measurements was made on an earlier build than this pair's runs, and wasn't repeated on theirs."], "why_null": "Values of bare_ionisation_energy_eV, bare_electron_affinity_eV, work_of_separation_J_per_m2, interface_dipole_eV and other_endings that aren't known to be sound are left out."}, "run_times": ["structure search with the learned potential PET-MAD and D3 (190 atoms): 592 s on 16 vCPUs (AMD EPYC).", "r²SCAN+rVV10 potentials and edges of a bulk crystal in our DFT code, 2 runs (4 to 14 atoms): 4 to 5 s each on 16 vCPUs (AMD EPYC).", "HSE06 band edges of a bulk crystal in our DFT code, 2 runs (4 to 14 atoms): 5 to 11 s each on 16 vCPUs (AMD EPYC, Intel Xeon).", "r²SCAN+rVV10 relaxation of a slab in our DFT code, 3 runs (64 to 190 atoms): 45 to 1,303 s each on 16 vCPUs (AMD EPYC, Intel Xeon).", "r²SCAN+rVV10 single point of a slab in our DFT code, 3 runs (64 to 190 atoms): 70 to 942 s each on 16 vCPUs (AMD EPYC, Intel Xeon).", "structure search with the learned potential PET-MAD and D3 (190 atoms): 878 s on 16 vCPUs (AMD EPYC).", "r²SCAN+rVV10 single point of a slab in our DFT code, 2 runs (190 atoms): 223 to 249 s each on 32 vCPUs (Intel Xeon).", "r²SCAN+rVV10 single point of a slab in our DFT code, 4 runs (64 to 126 atoms): 72 to 183 s each on 16 vCPUs (AMD EPYC, Intel Xeon).", "potentials and band edges of a bulk crystal in our DFT code, in r²SCAN+rVV10, 2 runs (4 to 14 atoms): 4 to 5 s each on 16 vCPUs (AMD EPYC).", "r²SCAN+rVV10 relaxation of a slab in our DFT code (190 atoms): 276 s on 16 vCPUs (Intel Xeon).", "r²SCAN+rVV10 relaxation of a slab in our DFT code, 2 runs (64 to 126 atoms): 71 to 113 s each on 8 vCPUs (AMD EPYC).", "energies of bare slabs, with their faces cut and relaxed, in the learned potential PET-MAD with D3 (126 atoms): 112 s on 4 vCPUs (Intel Xeon).", "HSE06 band edges of MgAl₂O₄, at listed points and over the zone, in our DFT code (14 atoms): 17 s on 16 vCPUs (AMD EPYC).", "HSE06 band edges of Ba₂NF, at listed points and over the zone, in our DFT code (4 atoms): 12 s on 16 vCPUs (Intel Xeon)."]}